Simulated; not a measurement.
{"material": "Cmcm ScSi(010) on F-43m CdTe(110)", "family": "metals on semiconductors and insulators", "design": {"substrate": "CdTe", "film": "ScSi", "fit": 1}, "method": "One abrupt interface between two stoichiometric slabs in vacuum, at 0 K, with the film strained to the substrate. Indices are on the axes of each space group's standard setting. Each crystal was relaxed beforehand in r²SCAN+rVV10 in VASP. The learned potential PET-MAD ranked its faces and endings, and with D3 chose the arrangement, and but for magnetic metals and some other magnets set the film's thinning and inner displacements and each slab's far face, which DFT holds as they are. r²SCAN+rVV10 in our DFT code (PAW, 480 eV, dipole correction) relaxed up to 6 Å on each side of the interface, and the same atoms of each slab alone, for up to three pairs of endings. The values are those of the pair with the highest work of separation less the cost of its two cuts, which is the potential's less what the bare slabs gain in DFT. Band edges are those of the unstrained bulk crystals in HSE06, plus any spin–orbit shift from r²SCAN in VASP, lined up by the atoms' potentials in each slab's middle, and followed to the interface along any field there.", "check_against_measurements": {"summary": "The barriers were compared with published measurements on 249 pairs, whatever face was measured and with a pair's two barriers related by its measured gap, and were 0.45 eV off for electrons and 0.53 for holes (root mean square), with the largest misses on wide gaps. Their differences between two substrates under one metal beat predicting none, though for electrons only narrowly without the gaps of over 5 eV, but those between two metals on one substrate didn't: they were 0.44 eV off against 0.38, though 70% of those measured at 0.2 eV or more had the right sign. The works were compared with those of 62 pairs, mostly from liquid drops on ceramics or glass and then raised by 28% (the median by which the solid metals' calculated surface energies exceed their liquids' measured surface tensions), and were 0.76 J/m² too high on average, most of all on nitrides, SiC and diamond, and their differences were worse than predicting none (1.04 against 0.54 J/m²). The dipole is unchecked. Where two metals' barriers were calculated to differ by 0.65 eV or more, the measured difference was typically a third of that, so a ranking of metals is the calculation's, and may not hold in real contacts. The 25 electron barriers that were calculated at 0.6 eV or less, with 1.5 eV or more for holes, were 0.5 eV too low on average. About a fifth of the library was added after this comparison: most of its magnets, ordered alloys and semimetals, every crystal of over 24 atoms, and those with Pr, Nd or a noble gas. Eleven electron barriers with those metals, seven of them Cr's, were then 0.77 eV off, or 0.43 without Cr on BN, which was 2.2 eV too low. Three more were stopped unfinished.", "properties": {"electron barrier": {"bar": "missed, with an error in a change of substrate of 0.63 eV, against a bar of 0.40 and 1.31 for predicting no change", "least_change_taken_as_resolved": "0.65 eV"}, "hole barrier": {"bar": "missed, with an error in a change of substrate of 0.80 eV, against a bar of 0.40 and 1.71 for predicting no change", "least_change_taken_as_resolved": "0.8 eV"}}, "failed": {"a barrier's change between two metals on one substrate": "an error of 0.44 eV, against a bar of 0.40 and 0.38 for predicting no change", "work of separation": "an error in a change of 1.04 J/m², against a bar of 0.45 and 0.54 for predicting no change"}}, "known_limit": "Against measurements of liquid metals on crystals with a gap, this method's works of separation did worse than predicting no change. They are those of ideal, clean faces, and can be many times the measured ones, above all on diamond, SiC and nitrides. Our DFT code often warns that a k-mesh, which is shifted off Γ, lacks the crystal's symmetry. For 107 bulk crystals with that warning, the HSE06 gaps were within 0.1 eV of VASP's. Its effect on the slabs is untested.", "warnings": ["Nothing tests how far the two crystals would react in time, or whether this interface could be grown. Other faces, endings or oxygen contents can give very different values."], "substrate": {"formula": "CdTe", "space_group": "F-43m", "lattice_lengths_A": [6.527, 6.527, 6.527], "face": "(110)", "cells_in_the_ending": 1, "outer_planes_before_relaxing": "CdTe, CdTe at 2.3 Å", "on_the_relaxed_bare_face": "each element's outermost atom lies at a depth of 0.0 Å for Te and 0.8 Å for Cd", "hse06_gap_eV": 1.29, "r2scan_rvv10_gap_without_spin_orbit_coupling_eV": 1.17, "spin_orbit_coupling_included": true, "bare_ionisation_energy_eV": 5.45, "bare_electron_affinity_eV": 4.16}, "film": {"formula": "ScSi", "space_group": "Cmcm", "lattice_lengths_A": [3.986, 9.885, 3.663], "face": "(010)", "cells_in_the_ending": 1, "outer_planes_before_relaxing": "Sc, Si at 0.6 Å, Si at 2.2 Å, Sc at 2.8 Å", "on_the_relaxed_bare_face": "each element's outermost atom lies at a depth of 0.0 Å for Sc and 0.4 Å for Si", "note": "The lattice lengths are the unstrained crystal's, and the bare levels the strained film's.", "bare_work_function_eV": 2.72}, "fit": "6 cells of ScSi(010) on 3 of CdTe(110), with [100] along [1-1-2], in 90.4 Å² and 132 atoms; the film is strained by +2.9% and +0.3% in the plane and −0.2% along its normal", "values": {"electron_barrier_eV": 0.61, "hole_barrier_eV": 0.68, "work_of_separation_J_per_m2": 0.86, "shortest_distance_across_A": 2.86, "interface_dipole_eV": -2.05}, "standard_errors": {}, "definitions": {"electron_barrier_eV": "The substrate's conduction edge less the Fermi level.", "hole_barrier_eV": "The Fermi level less the substrate's valence edge.", "work_of_separation_J_per_m2": "The energy to part the interface into two relaxed slabs, with the film still strained.", "shortest_distance_across_A": "The shortest distance between an atom of the substrate and one of the film.", "interface_dipole_eV": "How far joining raises the film's levels against the substrate's, from where a common vacuum level puts them."}, "search": ["the learned potential PET-MAD, with D3's dispersion, relaxed 32 placings, and has a work of separation of 1.08 J/m² for this one", "CdTe ends, before relaxing and in one cell of its face, in CdTe, CdTe at 2.3 Å", "ScSi ends, before relaxing and in one cell of its face, in Sc, Si at 0.6 Å, Si at 2.2 Å, Sc at 2.8 Å"], "other_endings": [], "bonding": "shortest distance across 2.86 Å (Sc–Te, the film's atom first); contacts within 1.17 times their covalent radii and 0.7 Å of both atoms' shortest: Sc–Te 6.6 per nm² at 2.86–3.19 Å, Sc–Cd 6.6 per nm² at 2.98–3.24 Å", "structure": {"cell_A": [[4.615, 6.527, 0.0], [-9.23, 6.527, 0.0], [0.0, 0.0, 50.4]], "symbols": "Cd Te Cd Te Cd Te Cd Te Cd Te Cd Te Cd Te Cd Te Cd Te Cd Te Cd Te Cd Te Cd Te Cd Te Cd Te Cd Te Cd Te Cd Te Cd Te Cd Te Cd Te Cd Te Cd Te Cd Te Cd Te Cd Te Cd Te Cd Te Cd Te Cd Te Sc Si Si Sc Sc Si Si Sc Sc Si Si Sc Sc Si Si Sc Sc Si Si Sc Sc Si Si Sc Sc Si Si Sc Sc Si Si Sc Sc Si Si Sc Sc Si Si Sc Sc Si Si Sc Sc Si Si Sc Sc Si Si Sc Sc Si Si Sc Sc Si Si Sc Sc Si Si Sc Sc Si Si Sc Sc Si Si Sc", "substrate_atoms": 60, "positions_from_the_learned_potential_A": [[-2.31, 10.26, 8.09], [-4.62, 11.57, 7.28], [-4.62, 6.46, 9.7], [-2.31, 8.11, 9.83], [-2.31, 9.79, 12.09], [-4.62, 11.42, 12.09], [-4.62, 13.05, 14.4], [-2.31, 8.16, 14.4], [-2.31, 9.79, 16.71], [-4.62, 11.42, 16.71], [-4.62, 6.53, 19.02], [-2.31, 8.16, 19.02], [-2.31, 9.79, 21.32], [-4.62, 11.42, 21.32], [-4.62, 6.53, 23.63], [-2.31, 8.16, 23.63], [-2.43, 9.57, 26.06], [-4.48, 11.56, 25.99], [-5.17, 5.93, 28.45], [-2.82, 7.7, 28.29], [2.3, 3.73, 8.09], [-0.0, 5.04, 7.28], [-4.62, 12.99, 9.7], [-6.93, 8.11, 9.83], [2.31, 3.26, 12.09], [0.0, 4.9, 12.09], [0.0, 6.53, 14.4], [-6.92, 8.16, 14.4], [2.31, 3.26, 16.71], [0.0, 4.9, 16.71], [0.0, 0.0, 19.02], [-6.92, 8.16, 19.02], [-6.92, 9.79, 21.32], [0.0, 4.9, 21.32], [0.0, 0.0, 23.63], [-6.92, 8.16, 23.63], [2.39, 3.5, 25.7], [-0.05, 4.91, 25.87], [-8.13, 6.44, 28.34], [-6.86, 9.2, 28.4], [-2.31, 3.73, 8.09], [-4.62, 5.04, 7.28], [-0.0, 6.46, 9.7], [2.3, 8.11, 9.83], [-2.31, 3.26, 12.09], [-4.62, 4.9, 12.09], [-4.62, 6.53, 14.4], [2.31, 8.16, 14.4], [-2.31, 3.26, 16.71], [-4.62, 4.9, 16.71], [0.0, 6.53, 19.02], [2.31, 8.16, 19.02], [-2.31, 3.26, 21.32], [-4.62, 4.9, 21.32], [0.0, 6.53, 23.63], [2.31, 8.16, 23.63], [-2.32, 3.26, 25.93], [-4.74, 4.72, 25.92], [0.46, 5.96, 28.44], [-2.4, 1.75, 28.34], [-2.34, 1.94, 43.12], [-2.72, 4.66, 42.67], [-1.18, 3.57, 41.1], [-1.57, 6.29, 40.51], [-1.18, 3.57, 38.35], [-3.87, 3.03, 37.78], [-2.33, 1.94, 36.19], [-2.72, 4.66, 35.61], [-2.34, 1.94, 33.43], [-2.72, 4.66, 32.87], [-1.19, 3.61, 31.34], [-1.6, 6.34, 30.66], [-0.03, 5.21, 43.12], [-0.41, 7.93, 42.67], [1.12, 6.84, 41.1], [-3.88, 3.03, 40.51], [1.13, 6.83, 38.35], [-1.57, 6.29, 37.78], [-0.03, 5.2, 36.19], [-0.41, 7.92, 35.61], [-0.04, 5.22, 33.44], [-0.42, 7.94, 32.87], [1.09, 6.82, 31.32], [-3.84, 3.0, 30.63], [-5.42, 4.12, 43.12], [-5.8, 6.84, 42.67], [-4.26, 5.75, 41.1], [-4.65, 8.47, 40.51], [-4.26, 5.75, 38.35], [-6.95, 5.2, 37.78], [-5.41, 4.12, 36.19], [-5.8, 6.83, 35.61], [-5.4, 4.13, 33.45], [-5.8, 6.83, 32.87], [-4.27, 5.73, 31.28], [-4.68, 8.5, 30.49], [-3.11, 7.38, 43.12], [-3.49, 10.1, 42.67], [-1.95, 9.01, 41.1], [-6.95, 5.2, 40.51], [-1.95, 9.01, 38.35], [-4.64, 8.47, 37.78], [-3.1, 7.38, 36.19], [-3.49, 10.1, 35.61], [-3.11, 7.39, 33.4], [-3.5, 10.11, 32.86], [-1.93, 9.05, 31.35], [-6.98, 5.21, 30.76], [-8.49, 6.29, 43.12], [0.36, 2.49, 42.67], [-7.34, 7.92, 41.1], [1.51, 4.12, 40.51], [-7.34, 7.92, 38.35], [-0.8, 0.85, 37.78], [-8.49, 6.29, 36.19], [0.36, 2.48, 35.61], [-8.51, 6.29, 33.46], [0.35, 2.49, 32.88], [-7.35, 7.9, 31.38], [1.48, 4.09, 30.69], [-6.18, 9.56, 43.12], [2.66, 5.75, 42.67], [-5.03, 11.19, 41.1], [-0.8, 0.85, 40.51], [-5.03, 11.19, 38.35], [1.51, 4.12, 37.78], [-6.18, 9.55, 36.19], [2.67, 5.75, 35.61], [-6.18, 9.55, 33.43], [2.65, 5.75, 32.86], [-5.05, 11.2, 31.31], [-0.81, 0.89, 30.66]], "relaxed_positions_A": [[-2.31, 10.26, 8.09], [-4.62, 11.57, 7.28], [-4.62, 6.46, 9.7], [-2.31, 8.11, 9.83], [-2.31, 9.79, 12.09], [-4.62, 11.42, 12.09], [-4.62, 13.05, 14.4], [-2.31, 8.16, 14.4], [-2.31, 9.79, 16.71], [-4.62, 11.42, 16.71], [-4.62, 6.53, 19.02], [-2.31, 8.16, 19.02], [-2.31, 9.79, 21.32], [-4.62, 11.42, 21.32], [-4.62, 6.53, 23.63], [-2.31, 8.16, 23.63], [-2.45, 9.59, 26.06], [-4.48, 11.58, 25.98], [-5.17, 6.06, 28.42], [-2.78, 7.68, 28.24], [2.3, 3.73, 8.09], [-0.0, 5.04, 7.28], [-4.62, 12.99, 9.7], [-6.93, 8.11, 9.83], [2.31, 3.26, 12.09], [0.0, 4.9, 12.09], [0.0, 6.53, 14.4], [-6.92, 8.16, 14.4], [2.31, 3.26, 16.71], [0.0, 4.9, 16.71], [0.0, 0.0, 19.02], [-6.92, 8.16, 19.02], [-6.92, 9.79, 21.32], [0.0, 4.9, 21.32], [0.0, 0.0, 23.63], [-6.92, 8.16, 23.63], [2.38, 3.53, 25.69], [-0.07, 4.91, 25.86], [-8.12, 6.44, 28.33], [-6.88, 9.2, 28.36], [-2.31, 3.73, 8.09], [-4.62, 5.04, 7.28], [-0.0, 6.46, 9.7], [2.3, 8.11, 9.83], [-2.31, 3.26, 12.09], [-4.62, 4.9, 12.09], [-4.62, 6.53, 14.4], [2.31, 8.16, 14.4], [-2.31, 3.26, 16.71], [-4.62, 4.9, 16.71], [0.0, 6.53, 19.02], [2.31, 8.16, 19.02], [-2.31, 3.26, 21.32], [-4.62, 4.9, 21.32], [0.0, 6.53, 23.63], [2.31, 8.16, 23.63], [-2.34, 3.26, 25.95], [-4.76, 4.73, 25.92], [0.47, 5.96, 28.44], [-2.4, 1.71, 28.32], [-2.33, 1.92, 43.16], [-2.72, 4.64, 42.71], [-1.18, 3.55, 41.14], [-1.56, 6.27, 40.55], [-1.18, 3.55, 38.39], [-3.87, 3.0, 37.82], [-2.33, 1.92, 36.23], [-2.71, 4.63, 35.66], [-2.33, 1.93, 33.45], [-2.72, 4.65, 32.9], [-1.17, 3.6, 31.34], [-1.59, 6.32, 30.7], [-0.03, 5.18, 43.16], [-0.41, 7.9, 42.71], [1.13, 6.81, 41.14], [-3.87, 3.0, 40.55], [1.13, 6.81, 38.39], [-1.56, 6.27, 37.82], [-0.02, 5.18, 36.23], [-0.41, 7.9, 35.66], [-0.04, 5.19, 33.47], [-0.42, 7.92, 32.9], [1.09, 6.78, 31.34], [-3.81, 2.96, 30.67], [-5.41, 4.1, 43.16], [-5.79, 6.82, 42.71], [-4.26, 5.72, 41.14], [-4.64, 8.44, 40.55], [-4.25, 5.72, 38.39], [-6.95, 5.18, 37.82], [-5.41, 4.09, 36.23], [-5.79, 6.81, 35.66], [-5.4, 4.1, 33.46], [-5.8, 6.8, 32.89], [-4.26, 5.69, 31.27], [-4.66, 8.47, 30.53], [-3.1, 7.36, 43.16], [-3.49, 10.08, 42.71], [-1.95, 8.99, 41.14], [-6.95, 5.18, 40.55], [-1.95, 8.99, 38.39], [-4.64, 8.44, 37.82], [-3.1, 7.36, 36.23], [-3.48, 10.07, 35.66], [-3.11, 7.37, 33.41], [-3.49, 10.08, 32.88], [-1.91, 9.03, 31.35], [-6.99, 5.2, 30.79], [-8.49, 6.27, 43.16], [0.36, 2.46, 42.71], [-7.33, 7.9, 41.14], [1.51, 4.09, 40.55], [-7.33, 7.9, 38.39], [-0.79, 0.83, 37.82], [-8.48, 6.27, 36.23], [0.36, 2.46, 35.66], [-8.51, 6.27, 33.48], [0.36, 2.46, 32.9], [-7.37, 7.87, 31.39], [1.5, 4.05, 30.72], [-6.18, 9.53, 43.16], [2.67, 5.73, 42.71], [-5.03, 11.16, 41.14], [-0.79, 0.83, 40.55], [-5.02, 11.16, 38.39], [1.52, 4.09, 37.82], [-6.18, 9.53, 36.23], [2.67, 5.72, 35.66], [-6.18, 9.52, 33.45], [2.66, 5.72, 32.88], [-5.04, 11.18, 31.3], [-0.81, 0.87, 30.69]], "largest_force_eV_per_A": 0.016}, "run_times": ["structure search with the learned potential PET-MAD and D3 (132 atoms): 123 s on 16 vCPUs (Intel Xeon).", "r²SCAN+rVV10 potentials and edges of a bulk crystal in our DFT code (2 atoms): 4 s on 16 vCPUs (AMD EPYC).", "HSE06 band edges of a bulk crystal in our DFT code (2 atoms): 9 s on 16 vCPUs (AMD EPYC).", "r²SCAN+rVV10 relaxation of a slab in our DFT code, 3 runs (60 to 132 atoms): 31 to 501 s each on 16 vCPUs (AMD EPYC, Intel Xeon).", "r²SCAN+rVV10 single point of a slab in our DFT code, 3 runs (60 to 132 atoms): 64 to 600 s each on 16 vCPUs (AMD EPYC, Intel Xeon)."]}